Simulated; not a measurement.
{"property": "how strain changes a point defect's energies", "host": "wurtzite AlN", "formula": "AlN", "defect": "vanadium on a site of Al", "symbol": "V_Al", "method": "Plane-wave PAW DFT, in a supercell of 300 sites with one k-point at Γ, Gaussian smearing of 0.01 eV and no symmetry, at 0 K and without vibrations, dispersion or spin–orbit coupling. Each charge starts from its own lowest site, structure and spin, which a search of many sites, rebonded shapes and random moves had found in r²SCAN and HSE06, without strain. HSE06 relaxed the atoms to 0.005 eV/Å without strain, and to 0.01 at each strain of the series. DD-r²SCAN and r²SCAN each moved the atoms again, without strain. Each method has its own lattice and elastic constants, and its cutoff's middle is 510 eV in HSE06, 570 eV in DD-r²SCAN and 570 eV in r²SCAN. DD-r²SCAN is a dielectric-dependent global hybrid on r²SCAN, whose 23.6% of exact exchange is the inverse of r²SCAN's optical permittivity. G₀W₀ gives only the slope of the host's gap, on r²SCAN's orbitals and lattice and among 6×6×2 k-points, and warned that its gap or screening isn't converged. Each relaxed cell was searched for lower electronic states, with an open shell's net spin held. A strained one starts from the unstrained structure and magnetic order, so another form may come lower under strain. Dipoles come from the stress less the perfect supercell's, averaged over the defect's own symmetry. Charged formation energies have Kumagai and Oba's correction, with r²SCAN's static permittivity and its slope in the strain. Their dipoles take the band edge's own slope, in place of the program's estimated offset.", "known_error": "Against measurements, and as a share of their mean size, HSE06 missed the volumes of 12 dopants in Si, Ge, GaAs and diamond by 20% on average, the pressure shifts of 16 levels in Si, Ge, GaAs and InP by 19%, and the traceless dipoles of 6 defects in Si and diamond by 26%, with every clear sign right. Most of those levels' shifts are largely the band's own. No other host was checked, and so no oxide or nitride.", "definitions": "Strain and stress are positive in tension. The conventional cell's a lies along x and its b in the plane of x and y, and tensors are listed as xx, yy, zz, yz, xz and xy. The elastic dipole is minus the formation energy's slope in the strain, with the atoms' chemical potentials fixed. The relaxation volume is that energy's slope in the pressure, where 1 Å³ is 6.24 meV/GPa. It's the crystal's change of volume at a fixed number of sites. An atom's listed neighbours are only its nearest, and may leave out bonds that are over about a tenth longer. A charged defect's values depend on where its electrons go, and have the Fermi level tied to the valence band's top unless they name the conduction band. Where a strain splits either edge, dipoles and slopes take its mean, while the series takes the highest valence state and the lowest conduction one. Under biaxial strain the crystal is a film on the named plane with a free face, and under uniaxial stress a bar along the named direction with free sides, both by linear elasticity. Planes or directions that are alike in HSE06 are listed apart where another method tells them apart. They may be alike only by chance. Otherwise that method's state has less symmetry, or a slight distortion was averaged away in HSE06, and then which of them is singled out is arbitrary. The values hold only for the printed form and its copies under the host's symmetry. Any form on an unlike site or along an unlike bond (basal instead of along c, or the reverse) wasn't strained, though it can lie close in energy and have slopes of the other sign.", "notes": ["By the search it can also take the charge -1, at which it wasn't strained."], "host_crystal": {"space_group": "P6_3mc", "a_b_c_Å": {"DD-r²SCAN": [3.094, 3.094, 4.951], "r²SCAN": [3.107, 3.107, 4.979]}, "volume_per_atom_Å3": {"DD-r²SCAN": 10.26, "r²SCAN": 10.41}, "bulk_modulus_GPa": {"DD-r²SCAN": 220, "r²SCAN": 210}, "band_gap_eV": {"DD-r²SCAN": 6.79, "r²SCAN": 4.91}, "gap_under_pressure_meV_per_GPa": {"DD-r²SCAN": 43.8, "r²SCAN": 42.1, "G₀W₀": 47.5}}, "states": [{"charge": 2, "net_spin_μB": 0, "elastic_dipole_eV": {"DD-r²SCAN": [-4.6, -4.6, 11.6, 0.0, 0.0, 0.0], "r²SCAN": [-3.8, -3.8, 12.1, 0.0, 0.0, 0.0]}, "relaxation_volume_Å3": {"DD-r²SCAN": 1.1, "r²SCAN": 1.6}, "relaxation_volume_with_the_Fermi_level_at_the_conduction_band_Å3": {"DD-r²SCAN": 15.1, "r²SCAN": 15.1}}, {"charge": 1, "net_spin_μB": 1, "elastic_dipole_eV": {"DD-r²SCAN": [-1.0, 0.2, 6.2, -0.3, 0.0, 0.0], "r²SCAN": [-0.7, 0.4, 6.4, -0.3, 0.0, 0.0]}, "relaxation_volume_Å3": {"DD-r²SCAN": 1.5, "r²SCAN": 1.7}, "relaxation_volume_with_the_Fermi_level_at_the_conduction_band_Å3": {"DD-r²SCAN": 8.5, "r²SCAN": 8.5}}, {"charge": 0, "net_spin_μB": 2, "elastic_dipole_eV": {"DD-r²SCAN": [6.3, 6.3, 3.1, 0.0, 0.0, 0.0], "r²SCAN": [5.8, 5.8, 2.7, 0.0, 0.0, 0.0]}, "relaxation_volume_Å3": {"DD-r²SCAN": 3.7, "r²SCAN": 3.5}}], "levels": [{"transition": "(+2/+1)", "above_the_valence_band_eV": {"DD-r²SCAN": 1.64, "r²SCAN": 1.15}, "growth_of_its_distance_from_the_valence_band_meV_per_GPa": {"DD-r²SCAN": 3, "r²SCAN": 1}, "growth_of_its_distance_from_the_conduction_band_meV_per_GPa": {"DD-r²SCAN": 41, "r²SCAN": 41}}, {"transition": "(+1/0)", "above_the_valence_band_eV": {"DD-r²SCAN": 2.59, "r²SCAN": 2.0}, "growth_of_its_distance_from_the_valence_band_meV_per_GPa": {"DD-r²SCAN": 14, "r²SCAN": 11}, "growth_of_its_distance_from_the_conduction_band_meV_per_GPa": {"DD-r²SCAN": 30, "r²SCAN": 31}}], "agreement_of_the_methods": "Each of the defect's volumes and slopes has 3 methods. Of the 15 that aren't close to zero, they agree on every sign, and their range is a median 9% of the largest size. They agree on the order of the charges' volumes.", "run_times": ["HSE06 relaxation and search for lower states of the perfect supercell, in the DFT code (300 atoms): 30 s on one H100.", "HSE06 relaxation and search for lower states, in the DFT code, 3 runs (300 atoms): 1,102 to 3,811 s each on 16 vCPUs (Intel Xeon).", "HSE06 relaxations and searches for lower states under strain of the perfect supercell, in the DFT code, 3 runs (300 atoms): 50 to 97 s each on one H200.", "HSE06 relaxations and searches for lower states under strain, in the DFT code, 3 runs (300 atoms): 7,513 to 19,365 s each on 16 vCPUs (AMD EPYC, AMD EPYC 9755, Intel Xeon).", "DD-r²SCAN relaxation and search for lower states of the perfect supercell, in the DFT code (300 atoms): 43 s on one H200.", "DD-r²SCAN relaxation and search for lower states, in the DFT code, 3 runs (300 atoms): 49 to 78 s each on one H100.", "r²SCAN relaxation and search for lower states of the perfect supercell, in the DFT code (300 atoms): 66 s on 16 vCPUs (AMD EPYC).", "r²SCAN relaxation and search for lower states, in the DFT code, 3 runs (300 atoms): 110 to 420 s each on 16 vCPUs (AMD EPYC, AMD EPYC 9755)."]}